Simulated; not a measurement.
{"property": "nucleation of a metal on a surface: a small cluster, flat against heaped", "metal": "Sn", "atoms": 6, "substrate": "Si(111), with one H on each top Si atom", "series": ["Sn clusters on Si(111), with one H on each top Si atom, by the number of atoms", "Clusters of 6 atoms on Si(111), with one H on each top Si atom, by the metal", "Clusters of 6 Sn atoms, by the substrate"], "slab": "The slab was cut from the bulk crystal, with 3 bilayers and an H-capped back. The lowest bilayer and its H are held. Its cell has 72 atoms.", "method": "Plane-wave PAW DFT, with a dipole correction, a 2×2 k-mesh and 0.03 eV of Gaussian smearing, from which the energies are extrapolated to none. r²SCAN+rVV10 (cutoff 510 eV) chose the structures. PBEsol (510 eV) and rev-vdW-DF2 (510 eV) relaxed those again wherever they give a value, with no wider search. All are on r²SCAN+rVV10's lattice. HSE06+D3(BJ) (510 eV) gives single points on r²SCAN+rVV10's structures. In the DFT code each final energy had a search for lower electronic states with collinear spins, which doesn't try every magnetic order. There is no spin–orbit, zero-point or thermal term, and no vibrations were calculated. The free atom is in each method's lowest state, which needn't be the real atom's.", "search": "The learned potentials PET-MAD-S v1.6.0 and PET-OMat-S v1.0.0 (with D3) and a third one relaxed 530 random, grown and altered starts, and any that split or came within 4.3 Å of its periodic image was dropped. r²SCAN+rVV10 at 450 eV on a 1×1 k-mesh shifted off Γ began to relax 18 of their low structures, and went on with 8, of which 3 had the full settings. A potential also chose some of the relaxations' steps, but every structure here ends on DFT's own forces (at most 0.06 eV/Å, or 0.08 in the other relaxed methods). In PBEsol the lone adatom is a lower one, at another site or spin than the one that is printed, from a separate search for its diffusion in the same cell. The clusters had no such search, so that is left out of the agreement on the binding's sign.", "definitions": "A cluster is heaped if an atom sits on top of others, or stands over 1.2 Å above one and clearly further from the slab, so an upright one counts. Any other is called flat, and can be tilted, puckered or even three-dimensional. Either may be a saddle. One under which a bond of the slab has parted counts apart, as reacted. Reactions, alloying and defects weren't searched for. But for their difference, the energies are of the lower of flat and heaped, and a positive binding is a gain.", "known_errors": "This method missed our own marks against measurements. In r²SCAN+rVV10, dimers' binding on metals had a median error of 47% (0.09 eV; always guessing the measured median gives 34%), too strong in 6 of 14, with the right sign in 10 of 11 changes over 0.1 eV. Lone atoms' binding, nearly all on metals, had a median error of 26% (0.53 eV; always guessing the measured median gives 15%), too strong in 21 of 26, with the right sign in 48 of 62 changes over 0.1 eV. Whether the flat cluster of six is the lower gave the observed wetting in 50 of 59 pairs, and wrongly said 'wets' in 9 and 'does not wet' in 0, while guessing that metals alone are wetted gets 50. No nitride, silica or passivated face was among these. A search of twice the effort from another seed, on 25 random pairs of this sort, ended over 0.1 eV lower for 8 of 129 structures and as much higher for 1 (by at most 1.2 eV, or 11% of that one's binding against free atoms). It found 6 forms that the first hadn't, and missed 3. With a denser mesh (and a metal one layer thicker) or a wider sheet, the binding per atom of 12 clusters of four against free atoms moved by at most 0.09 eV (2%). Heaped less flat moved by at most 0.11 eV (10% of its mean size), but for one case whose new search missed the lowest heap, by 2.0 eV.", "doubts": ["Some of these results are doubtful; see the notes after them."], "note": "Its flat form's atoms differ in height by 1.0 Å, so that form isn't a level layer.", "energies_eV": {"heaped less flat, for the whole cluster (positive if flat is lower)": {"r²SCAN+rVV10": -1.45, "rev-vdW-DF2": -1.29, "HSE06+D3(BJ)": -1.24}, "binding per atom, against lone adatoms": {"r²SCAN+rVV10": 1.95, "PBEsol": 1.84, "rev-vdW-DF2": 1.95, "HSE06+D3(BJ)": 1.85}, "binding of the last atom, against a lone adatom": {"r²SCAN+rVV10": 2.82, "PBEsol": 2.72, "rev-vdW-DF2": 2.73}, "binding per atom, against free atoms": {"r²SCAN+rVV10": 2.75, "PBEsol": 2.94, "rev-vdW-DF2": 2.74, "HSE06+D3(BJ)": 2.78}, "binding against two clusters, of 4 and 2 atoms": {"r²SCAN+rVV10": 3.71, "PBEsol": 3.53, "rev-vdW-DF2": 3.34, "HSE06+D3(BJ)": 3.33}, "binding against two clusters, of 3 and 3 atoms": {"r²SCAN+rVV10": 4.08, "PBEsol": 3.76, "rev-vdW-DF2": 3.62}}, "agreement_on_the_sign": {"heaped less flat, for the whole cluster (positive if flat is lower)": "all 3 methods agree", "binding per atom, against lone adatoms": "all 3 methods agree"}, "changes_of_form": ["In PBEsol the flat cluster became heaped."], "structures_in_r²SCAN+rVV10": {"surface_cell_ang": [[11.53, 0.0], [-5.77, 9.99]], "flat": {"shape": "three-dimensional", "raised_atoms": 0, "distances_between_neighbours_ang": [2.73, 2.73, 2.87, 2.88, 2.91, 2.92, 2.93, 3.03, 3.03], "each_atom's_nearest_in_the_slab_ang": ["H 2.84, H 3.11", "H 3.43", "H 2.62", "H 3.05", "H 3.27", "H 3.10, H 3.46"], "heights_over_the_clean_slab's_highest_atom_but_H_ang": [3.67, 4.62, 4.06, 4.45, 4.62, 4.04], "largest_move_of_a_slab_atom_but_H_ang": 0.03, "bader_charge_e": 0.14, "atoms'_Hirshfeld_moments_muB": [0.0, 0.0, 0.0, 0.0, 0.0, 0.0], "moment_of_the_cell_muB": 0.0, "highest_filled_and_lowest_empty_level_on_the_mesh_from_the_vacuum_eV": [-4.75, -3.79], "binding_within_the_cluster_lifted_off_and_frozen_eV": 14.33, "binding_of_that_frozen_cluster_to_the_slab_eV": 0.71, "distance_to_its_periodic_image_ang": 4.5, "atoms_from_its_middle_ang": ["Sn 2.34 -0.68 -0.57", "Sn -0.44 -1.39 0.37", "Sn -2.39 0.70 -0.18", "Sn -1.37 3.36 0.20", "Sn 0.50 1.38 0.38", "Sn 1.37 -3.36 -0.20"], "nearest_slab_atoms_ang": ["H -2.79 0.59 -2.77", "H 1.05 0.61 -2.76", "H -0.87 3.93 -2.75", "H 3.03 -2.79 -2.76"]}, "heaped": {"shape": "three-dimensional", "raised_atoms": 3, "distances_between_neighbours_ang": [2.86, 2.87, 2.87, 2.88, 2.9, 2.91, 2.91, 2.91, 3.16, 3.29, 3.35, 3.37, 3.47], "each_atom's_nearest_in_the_slab_ang": ["H 3.04, H 3.36", "H 2.97", "H 5.42", "H 3.03, H 3.36", "H 5.37", "H 4.73"], "heights_over_the_clean_slab's_highest_atom_but_H_ang": [3.93, 4.15, 6.57, 3.96, 6.6, 6.2], "largest_move_of_a_slab_atom_but_H_ang": 0.03, "bader_charge_e": 0.08, "atoms'_Hirshfeld_moments_muB": [0.0, 0.0, 0.0, 0.0, 0.0, 0.0], "moment_of_the_cell_muB": 0.0, "highest_filled_and_lowest_empty_level_on_the_mesh_from_the_vacuum_eV": [-5.02, -3.74], "binding_within_the_cluster_lifted_off_and_frozen_eV": 16.06, "binding_of_that_frozen_cluster_to_the_slab_eV": 0.44, "distance_to_its_periodic_image_ang": 8.1, "atoms_from_its_middle_ang": ["Sn 1.04 1.70 -1.30", "Sn -1.29 0.05 -1.08", "Sn -1.06 -1.56 1.34", "Sn 0.93 -1.77 -1.28", "Sn -0.99 1.60 1.36", "Sn 1.38 -0.02 0.97"], "nearest_slab_atoms_ang": ["H -2.60 -0.08 -3.75", "H 1.33 -0.07 -3.76", "H -0.66 3.27 -3.73", "H -0.65 -3.41 -3.74"]}}, "states_in_HSE06+D3(BJ)": {"flat": {"moment_of_the_cell_muB": 0.0, "highest_filled_and_lowest_empty_level_on_the_mesh_from_the_vacuum_eV": [-4.79, -3.61]}, "heaped": {"moment_of_the_cell_muB": 0.0, "highest_filled_and_lowest_empty_level_on_the_mesh_from_the_vacuum_eV": [-5.28, -3.57]}, "clean slab": {"band_edges_from_the_vacuum_on_a_3x3_mesh_through_Gamma_eV": [-5.15, -3.44]}, "D3's_part_of_heaped_less_flat_which_can_jump_with_coordination_eV": 0.43}, "lone_adatom": {"binding_against_the_free_atom_eV": {"r²SCAN+rVV10": 0.8, "PBEsol": 1.11, "rev-vdW-DF2": 0.79, "HSE06+D3(BJ)": 0.92}, "in_r²SCAN+rVV10": {"each_atom's_nearest_in_the_slab_ang": ["H 2.00"], "heights_over_the_clean_slab's_highest_atom_but_H_ang": [2.61], "largest_move_of_a_slab_atom_but_H_ang": 0.07, "bader_charge_e": 0.21, "atoms'_Hirshfeld_moments_muB": [1.3], "moment_of_the_cell_muB": 2.0, "highest_filled_and_lowest_empty_level_on_the_mesh_from_the_vacuum_eV": [-4.42, -3.67]}}, "free_atom's_unpaired_electrons": {"r²SCAN+rVV10": 2.0, "PBEsol": 2.0, "rev-vdW-DF2": 2.0, "HSE06+D3(BJ)": 2.0}, "clean_slab_in_r²SCAN+rVV10": {"band_edges_from_the_vacuum_on_a_3x3_mesh_through_Gamma_eV": [-4.92, -3.63]}, "other_runs": "Those of the lone adatom, the clean slab and the other references are in this pair's record of two atoms, and each smaller cluster's in its own.", "notes_on_the_results": {"doubts": ["The lowest cluster of 2 lies at another depth than this size's, by over 1.5 Å. So a binding that counts from such a one includes a change of place, and can be large and of either sign.", "The lone adatom is only metastable. A separate search found one that stretches or opens a bond of the surface, and is more strongly bound by 0.67 eV in PBEsol (38% of its binding), 0.83 eV in rev-vdW-DF2 (51% of its binding) and 0.75 eV in r²SCAN+rVV10 (48% of its binding).", "With 2, 3, 4 and 5 Sn a reacted structure lies lower in r²SCAN+rVV10, so the intact ones that the energies use are only metastable.", "The program questioned the state or energy of the free atom in PBEsol (fractionally_occupied_shell) and the free atom in rev-vdW-DF2 (fractionally_occupied_shell)."]}, "run_times": ["relaxations with a learned potential, and not DFT, 5 runs (78 atoms): 1 to 21 s each on one shared H100.", "search for a cluster's structures on the learned potential PET-MAD-S v1.6.0 (78 atoms): 702 s on 8 vCPUs (AMD EPYC).", "search for a cluster's structures on the learned potential PET-OMat-S v1.0.0 (78 atoms): 472 s on 8 vCPUs (AMD EPYC).", "r²SCAN+rVV10 points of a first look at a cluster, in the DFT code, 10 runs (78 atoms): 56 to 137 s each on 8 vCPUs (AMD EPYC, AMD EPYC 9755, Intel Xeon).", "r²SCAN+rVV10 points of a first look at a cluster (first steps chosen on PET-MAD-S v1.6.0, corrected to them), in the DFT code, 5 runs (78 atoms): 81 to 230 s each on 8 vCPUs (AMD EPYC, Intel Xeon).", "r²SCAN+rVV10 points of a first look at a cluster (first steps chosen on PET-OMat-S v1.0.0, corrected to them), in the DFT code, 3 runs (78 atoms): 63 to 317 s each on 8 vCPUs (AMD EPYC, Intel Xeon).", "r²SCAN+rVV10 points that relax a cluster, in the DFT code, 2 runs (78 atoms): 52 to 65 s each on 8 vCPUs (AMD EPYC 9755).", "r²SCAN+rVV10 points that relax a cluster (first steps chosen on PET-MAD-S v1.6.0, corrected to them), in the DFT code (78 atoms): 223 s on 8 vCPUs (Intel Xeon).", "r²SCAN+rVV10 points that relax a cluster, with the search for lower states, in the DFT code, 3 runs (78 atoms): 116 to 358 s each on 16 vCPUs (AMD EPYC, Intel Xeon).", "PBEsol points that relax a cluster, with the search for lower states, in the DFT code, 2 runs (78 atoms): 100 to 107 s each on 16 vCPUs (AMD EPYC, Intel Xeon).", "rev-vdW-DF2 points that relax a cluster, with the search for lower states, in the DFT code, 2 runs (78 atoms): 112 to 138 s each on 16 vCPUs (Intel Xeon, Intel Xeon 6975P-C).", "HSE06+D3(BJ) single point of a cluster on its slab, with the search for lower states, in the DFT code, 2 runs (78 atoms): 659 to 701 s each on 32 vCPUs (AMD EPYC 9755).", "r²SCAN+rVV10 single points of a cluster lifted off its slab, with the search for lower states, in the DFT code, 2 runs (6 atoms): 120 to 137 s each on 8 vCPUs (AMD EPYC 9755)."]}